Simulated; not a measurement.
{"property": "wetting of a surface by a metal: the energies of its first pseudomorphic layers", "metal": "Ti", "substrate": "bare cubic TaN(100)", "series": ["Whole layers on bare cubic TaN(100), by the metal", "Whole layers of Ti, by the substrate"], "slab": "The slab was cut from the bulk crystal, with 3 atomic layers. The lowest is held at the bulk's places. Its cell has 6 atoms. Real cubic TaN has vacancies. A wider cell of this perfect, thin slab distorts, and gains about 0.17 eV for each top Ta, which this cell can't. It's soft, so the methods can differ widely on it. ", "method": "Plane-wave PAW DFT, with a dipole correction, a 15×15 k-mesh and 0.15 eV of Gaussian smearing, from which the energies are extrapolated to none. r²SCAN+rVV10 (cutoff 510 eV) chose the structures. PBEsol (510 eV), rev-vdW-DF2 (510 eV) and RPBE (510 eV) relaxed those again wherever they give a value, with no wider search. All are on r²SCAN+rVV10's lattice. In the DFT code each final energy had a search for lower electronic states with collinear spins, which doesn't try every magnetic order. There is no spin–orbit, zero-point or thermal term, and no vibrations were calculated. The free atom is in each method's lowest state, which needn't be the real atom's.", "search": "Each layer has one atom in the face's smallest cell. It was relaxed from several symmetric places on each of the lowest stacks so far. Each method then relaxed the best again from a shifted start with no symmetry, while the other places may be saddles. Each unslid stack that led in a method was also begun with the slab's free planes slid, with and without the buckling that goes with that, and the other methods also began from the lowest unslid stack. The face's smallest cell allows nothing with a longer period, such as a slightly denser or looser layer, a dislocation, a ripple, or an alloy or antiferromagnetic order within a layer, any of which could lie lower. The clean face is unreconstructed too, which favours wetting where the real one reconstructs.", "definitions": "A layer's energy is the best stack's with it less the best without it, for each atom, over the unstrained bulk metal. If the first is negative, a whole layer is lower than large islands on this bare surface, so the metal wets it in equilibrium. If it's positive, this pseudomorphic layer alone doesn't wet.", "known_errors": "This method missed our own mark against measurements. In r²SCAN+rVV10 the first layer's sign gave the observed growth in 29 of 35 pairs, and wrongly said 'wets' in 1 and 'does not wet' in 5, while guessing that metals alone are wetted gets 29. Most of the latter misses are cobalt's. Real growth needn't be in equilibrium, and no nitride or carbide was among those pairs. On twelve of their own faces, metals' layers, which should be zero, were within 0.04 eV of it (about 1% of their cohesive energies). The smallest cell can hold a layer that isn't stable. ", "doubts": ["Some of these results are doubtful; see the notes after them."], "layers'_energies_over_the_bulk_metal_eV": {"layer 1": {"r²SCAN+rVV10": -0.45, "PBEsol": -0.29, "rev-vdW-DF2": -0.29, "RPBE": -0.18}, "layer 2": {"r²SCAN+rVV10": -0.19, "PBEsol": -0.19, "rev-vdW-DF2": -0.18, "RPBE": -0.14}, "layer 3": {"r²SCAN+rVV10": 0.15, "PBEsol": 0.14, "rev-vdW-DF2": 0.14, "RPBE": 0.15}}, "agreement_on_the_sign": {"layer 1": "all 4 methods agree", "layer 2": "all 4 methods agree", "layer 3": "all 4 methods agree"}, "first_layer's_change_of_the_surface_energy_J_per_m2": {"r²SCAN+rVV10": -0.75, "PBEsol": -0.48, "rev-vdW-DF2": -0.49, "RPBE": -0.29}, "first_layer's_binding_against_free_atoms_eV": {"r²SCAN+rVV10": 5.32, "PBEsol": 6.11, "rev-vdW-DF2": 5.68, "RPBE": 4.99}, "free_atom's_unpaired_electrons": {"r²SCAN+rVV10": 4.0, "PBEsol": 4.0, "rev-vdW-DF2": 3.5, "RPBE": 3.7}, "bulk_metal_cohesive_energy_eV": {"r²SCAN+rVV10": 4.88, "PBEsol": 5.82, "rev-vdW-DF2": 5.38, "RPBE": 4.81}, "in_r²SCAN+rVV10": {"surface_cell_ang": [[3.102, 0.0], [0.0, 3.102]], "bulk_metal": "hcp, with a = 2.928 Å and c = 4.625 Å", "principal_strains_of_the_layers_percent": {"against bcc (100) at the same volume per atom": [-4.6, -4.6]}, "clean_slab": {"work_function_eV": 3.38}, "with 1 layer": {"neighbours_beneath_from_the_first_layer_up": ["1 N at 2.12 Å, and straight above N at a depth of 2.11 Å"], "bader_charges_from_the_first_layer_up_e": [0.78], "Hirshfeld_moments_from_the_first_layer_up_muB": [-0.47], "top_layer's_d_band_centre_within_-10_to_8_eV_of_the_Fermi_level_eV": 0.91, "work_function_eV": 3.85, "atoms_ang": ["Ta 0.000 0.000 2.000", "N 1.551 1.551 2.000", "N 0.364 0.364 4.313", "Ta 1.903 1.903 4.086", "Ta 0.310 0.310 6.594", "N 1.889 1.889 6.317", "Ti 1.946 1.946 8.431"]}, "with 2 layers": {"neighbours_beneath_from_the_first_layer_up": ["1 N at 2.21 Å, and straight above N at a depth of 2.21 Å", "4 Ti at 2.71 Å, and straight above Ta at a depth of 3.47 Å"], "bader_charges_from_the_first_layer_up_e": [0.67, -0.05], "Hirshfeld_moments_from_the_first_layer_up_muB": [0.0, 0.0], "top_layer's_d_band_centre_within_-10_to_8_eV_of_the_Fermi_level_eV": 1.18, "work_function_eV": 3.32, "atoms_ang": ["Ta 0.000 0.000 2.000", "N 1.551 1.551 2.000", "N 0.399 0.399 4.385", "Ta 1.936 1.936 4.101", "Ta 0.360 0.360 6.670", "N 1.926 1.926 6.329", "Ti 1.931 1.931 8.539", "Ti 3.483 3.483 10.136"]}, "with 3 layers": {"neighbours_beneath_from_the_first_layer_up": ["1 N at 2.19 Å, and straight above N at a depth of 2.19 Å", "1 Ti at 2.79 Å and 3 Ti at 2.80 Å, and straight above Ta at a depth of 3.59 Å", "4 Ti at 2.75 Å, and straight above Ti at a depth of 3.39 Å"], "Hirshfeld_moments_from_the_first_layer_up_muB": [-0.79, -0.61, -0.6], "top_layer's_d_band_centre_within_-10_to_8_eV_of_the_Fermi_level_eV": 1.11, "work_function_eV": 3.73, "atoms_ang": ["Ta 0.000 0.000 2.000", "N 1.551 1.551 2.000", "N -0.388 -0.388 4.363", "Ta 1.177 1.177 4.098", "Ta -0.353 -0.353 6.657", "N 1.184 1.184 6.322", "Ti 4.278 4.278 8.510", "Ti 5.822 5.822 10.244", "Ti 7.372 7.372 11.902"]}}, "notes_on_the_results": {"doubts": ["With the stack of 1, a layer moved from r²SCAN+rVV10's structure by 0.5 Å in PBEsol, 0.5 Å in rev-vdW-DF2 and 0.5 Å in RPBE, so that energy is of another structure, which also affects any that is counted from it.", "With the stack of 2, a layer moved from r²SCAN+rVV10's structure by 0.5 Å in PBEsol and 0.5 Å in rev-vdW-DF2, so that energy is of another structure, which also affects any that is counted from it.", "With the stack of 3, a layer moved from r²SCAN+rVV10's structure by 0.5 Å in PBEsol, 0.5 Å in rev-vdW-DF2 and 0.5 Å in RPBE, so that energy is of another structure, which also affects any that is counted from it.", "Under the stack of 1 an atom of the substrate moved by 0.6 Å in r²SCAN+rVV10, so the energy there includes a change of the substrate itself.", "Under the stack of 2 an atom of the substrate moved by 0.7 Å in r²SCAN+rVV10 and 0.8 Å in RPBE, so the energy there includes a change of the substrate itself.", "Under the stack of 3 an atom of the substrate moved by 0.6 Å in r²SCAN+rVV10, so the energy there includes a change of the substrate itself."]}, "run_times": ["r²SCAN+rVV10 relaxation of a clean slab (6 atoms): 105 s on 16 vCPUs (AMD EPYC).", "r²SCAN+rVV10 relaxation of whole layers, with the search for lower states, in the DFT code, 26 runs (7 to 9 atoms): 140 to 1,625 s each on 8 vCPUs (AMD EPYC, Intel Xeon).", "r²SCAN+rVV10 relaxation of whole layers from a shifted start, with no symmetry, in the DFT code, 7 runs (7 to 9 atoms): 95 to 322 s each on 8 vCPUs (AMD EPYC, Intel Xeon).", "PBEsol relaxation of a clean slab, 2 runs (6 atoms): 7 to 44 s each on 16 vCPUs (AMD EPYC).", "PBEsol relaxation of whole layers, with the search for lower states, in the DFT code, 18 runs (7 to 9 atoms): 59 to 452 s each on 8 vCPUs (AMD EPYC, Intel Xeon).", "PBEsol relaxation of whole layers from a shifted start, with no symmetry, in the DFT code, 6 runs (7 to 9 atoms): 36 to 129 s each on 8 vCPUs (AMD EPYC, Intel Xeon).", "rev-vdW-DF2 relaxation of a clean slab, 2 runs (6 atoms): 9 to 40 s each on 16 vCPUs (AMD EPYC).", "rev-vdW-DF2 relaxation of whole layers, with the search for lower states, in the DFT code, 18 runs (7 to 9 atoms): 66 to 605 s each on 8 vCPUs (AMD EPYC, Intel Xeon).", "rev-vdW-DF2 relaxation of whole layers from a shifted start, with no symmetry, in the DFT code, 6 runs (7 to 9 atoms): 44 to 154 s each on 8 vCPUs (AMD EPYC, Intel Xeon).", "RPBE relaxation of a clean slab, 2 runs (6 atoms): 10 to 50 s each on 16 vCPUs (AMD EPYC).", "RPBE relaxation of whole layers, with the search for lower states, in the DFT code, 14 runs (7 to 9 atoms): 58 to 422 s each on 8 vCPUs (AMD EPYC, Intel Xeon).", "RPBE relaxation of whole layers from a shifted start, with no symmetry, in the DFT code, 6 runs (7 to 9 atoms): 43 to 201 s each on 8 vCPUs (AMD EPYC, Intel Xeon).", "r²SCAN+rVV10 single point of a clean slab, with the search for lower states, in the DFT code (6 atoms): 117 s on 16 vCPUs (AMD EPYC).", "r²SCAN+rVV10 states of a free atom in the DFT code (1 atoms): 75 s on 8 vCPUs (AMD EPYC).", "r²SCAN+rVV10 relaxation of a bulk metal in the DFT code (2 atoms): 17 s on 8 vCPUs (AMD EPYC).", "PBEsol single point of a clean slab, with the search for lower states, in the DFT code (6 atoms): 31 s on 16 vCPUs (AMD EPYC).", "PBEsol states of a free atom in the DFT code (1 atoms): 69 s on 8 vCPUs (AMD EPYC).", "PBEsol relaxation of a bulk metal in the DFT code (2 atoms): 9 s on 8 vCPUs (AMD EPYC).", "rev-vdW-DF2 single point of a clean slab, with the search for lower states, in the DFT code (6 atoms): 46 s on 16 vCPUs (AMD EPYC).", "rev-vdW-DF2 states of a free atom in the DFT code (1 atoms): 124 s on 8 vCPUs (AMD EPYC).", "rev-vdW-DF2 relaxation of a bulk metal in the DFT code (2 atoms): 12 s on 8 vCPUs (AMD EPYC).", "RPBE single point of a clean slab, with the search for lower states, in the DFT code (6 atoms): 33 s on 16 vCPUs (AMD EPYC).", "RPBE states of a free atom in the DFT code (1 atoms): 61 s on 8 vCPUs (AMD EPYC).", "RPBE relaxation of a bulk metal in the DFT code (2 atoms): 9 s on 8 vCPUs (AMD EPYC)."]}